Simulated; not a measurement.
{"formula": "Sc3NiPt2Sn3", "space_group": "P-62m", "property": "orbital make-up of the electronic states", "method": {"name": "r²SCAN, with Löwdin's projections of the states", "program": "our DFT code", "known_error": "In our tests on 61 crystals, our DFT code and VASP agreed within 0.05 eV on a centre and 1 point on a share nine times in ten, but another choice of orbitals often changes a share by 10 to 60% of itself, and typically moves a centre by 0.1 eV, or by 0.3 for an early metal's d and 0.7 for a metal's p."}, "notes": ["Our DFT code projects the states on free atoms' orbitals, made orthogonal by Löwdin's method, and our own script averages over energy, so counts and shares are approximate.", "A shell's centre is the mean energy of the middle 80% of its filled states, over all its element's atoms, and its marks are the means around their 10% and 90% points. Its count includes its share of the bonds, so a formally empty shell has one too.", "Energies are from the Fermi level, and states are counted down to −12 eV, or −17 for Sc 3d, Sn 5s and Sn 5p. A shell may have gaps between its marks, so its centre is a mean and needn't be a level. Weight in a distant band can pull a mark far out, and the centre too.", "Densities of states are of both spins, and are converged to about 5%, except beside narrow peaks and in dips. Those at the Fermi level are averaged over about 0.1 eV, so beside a steep edge they take in its tail.", "The rest of the states lies in shells that aren't named, such as most elements' outer s, or in no orbital, as between the atoms. Most metals' empty p shells aren't projected on, so their neighbours' counts and shares take in part of that weight.", "The d shell of Sc is wide enough to take in part of the neighbours' states, so its weight in the filled states and at the Fermi level can be too high.", "These states are calculated without spin–orbit coupling, which would split Pt 5d and Sn 5p."], "structure": {"cell": {"a": 7.379, "c": 3.565}, "sites": [["Sc", "3f", 0.3952, 0, 0], ["Ni", "1a", 0, 0, 0], ["Pt", "2d", "1/3", "2/3", 0.5], ["Sn", "3g", 0.7398, 0, 0.5]], "relaxed_in": "r²SCAN", "starting_structure": "a guess, made by putting other elements into another crystal's structure, and relaxing or resizing it with learned potentials"}, "values": {"filled_shells": {"Sc 3d": {"electrons_per_atom": 1.8, "centre_eV": -2.62, "lower_mark_eV": -6.1, "upper_mark_eV": -0.5}, "Ni 3d": {"electrons_per_atom": 8.9, "centre_eV": -2.48, "lower_mark_eV": -3.6, "upper_mark_eV": -1.5}, "Pt 5d": {"electrons_per_atom": 9.0, "centre_eV": -3.89, "lower_mark_eV": -5.0, "upper_mark_eV": -2.4}, "Sn 5s": {"electrons_per_atom": 1.4, "centre_eV": -8.28, "lower_mark_eV": -10.3, "upper_mark_eV": -3.4}, "Sn 5p": {"electrons_per_atom": 3.0, "centre_eV": -3.63, "lower_mark_eV": -6.7, "upper_mark_eV": -1.0}}, "states_at_the_fermi_level_per_eV_per_atom": 0.23, "mean_states_per_eV_per_atom_in_ranges_from_the_fermi_level": {"−1.5 to 0 eV": 0.44, "−0.3 to 0 eV": 0.28, "0 to 0.3 eV": 0.32, "0 to 1.5 eV": 0.68}, "shares_at_the_fermi_level_percent": {"Sc 3d": 37, "Sn 5p": 20, "Ni 3d": 11, "Pt 5d": 11, "Sn 5s": 5, "the rest": 16}, "states_at_the_fermi_level_per_eV_per_atom_of_its_element": {"Sc 3d": 0.25, "Ni 3d": 0.23, "Pt 5d": 0.11, "Sn 5s": 0.034, "Sn 5p": 0.13}}, "ground_state": {"method": "r²SCAN", "program": "our DFT code", "energy_above_hull_meV_per_atom": 0, "magnetic_order": "none"}, "notes_on_the_results": {"notes": ["Within 1.5 eV of the Fermi level the density of states, per eV and atom and averaged over about 0.1 eV, is highest (1.17) at +1.05 eV. Within 1.5 eV of the Fermi level it is lowest (0.23) at the Fermi level."]}, "run_times": {"this_property": ["Our DFT code, r²SCAN single point with density of states (9 atoms, 360 k-points, 2,178-point k-mesh for the density of states): 34 s on 16 vCPUs (AMD EPYC)."]}}